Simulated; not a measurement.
{"formula": "Sc2WO6", "space_group": "P321", "property": "Raman spectrum", "method": {"name": "harmonic modes at Γ, from force constants, Born charges and Raman tensors by perturbation theory in r²SCAN, with Placzek's formula for a powder's areas at 532 nm and 300 K, off resonance", "program": "The DFT code, with our own scripts for the modes, their symmetries and their areas", "known_error": "In our tests on 40 insulators, half of 110 measured Raman lines were met within 1.4%, and nine in ten within 7%; the line of largest area was the one that is measured strongest in 8 of 10 crystals (whose spectra we took from memory), and no efficiency was set against a measured one."}, "notes": ["Strongest means of largest area. Widths aren't calculated, and a narrow line may stand taller.", "Only a few kinds of bond are examined in naming a mode's motion, so it may also stretch others.", "Polar modes are given at their transverse frequencies, with only the Raman area that is scattered within about 15 cm⁻¹ of those. Their longitudinal and oblique waves scatter at other frequencies, and are left out of the lines, the total and the shares.", "Stability away from Γ wasn't calculated.", "The values leave out spin–orbit coupling.", "The remaining notes are on the crystal's structure and ground state.", "In a wide-gap oxide of Ti, V, Nb, Ta, Mo or W, the gap in r²SCAN is typically 0 to 15% below the measured edge of absorption, by our tests."], "structure": {"cell": {"a": 8.737, "c": 4.773}, "sites": [["Sc", "3e", 0.3665, 0, 0], ["Sc", "3f", 0.7027, 0, 0.5], ["W", "1a", 0, 0, 0], ["W", "2d", "1/3", "2/3", 0.4995], ["O", "6g", 0.0891, 0.2094, 0.2226], ["O", "6g", 0.1245, 0.5805, 0.2746], ["O", "6g", 0.2229, 0.4568, 0.7248]], "relaxed_in": "r²SCAN", "starting_structure": "a guess, made by putting other elements into another crystal's structure, and relaxing or resizing it with learned potentials"}, "values": {"lines_allowed_by_symmetry": 38, "strongest_line_cm-1": 822, "strongest_line_percent_of_area": 22, "strongest_line_efficiency_1e-9_per_cm_per_sr": 290, "total_efficiency_1e-9_per_cm_per_sr": 1300, "lines": [{"frequency_cm-1": 92, "symmetry": "E", "area_percent_of_strongest": 1, "kinetic_energy_and_motion": "W 64%, Sc 27%"}, {"frequency_cm-1": 104, "symmetry": "E", "area_percent_of_strongest": 8, "kinetic_energy_and_motion": "W 63%, Sc 31%"}, {"frequency_cm-1": 112, "symmetry": "A1", "area_percent_of_strongest": 1, "kinetic_energy_and_motion": "W 74%, O 26%"}, {"frequency_cm-1": 168, "symmetry": "A1", "area_percent_of_strongest": 14, "kinetic_energy_and_motion": "Sc 73%, O 26%"}, {"frequency_cm-1": 178, "symmetry": "E", "area_percent_of_strongest": 7, "kinetic_energy_and_motion": "O 57%, Sc 32%"}, {"frequency_cm-1": 193, "symmetry": "E", "area_percent_of_strongest": 1, "kinetic_energy_and_motion": "Sc 50%, O 48%"}, {"frequency_cm-1": 229, "symmetry": "E", "area_percent_of_strongest": 2, "kinetic_energy_and_motion": "Sc 59%, O 38%"}, {"frequency_cm-1": 237, "symmetry": "E", "area_percent_of_strongest": 4, "kinetic_energy_and_motion": "Sc 64%, O 30%"}, {"frequency_cm-1": 243, "symmetry": "E", "area_percent_of_strongest": 3, "kinetic_energy_and_motion": "Sc 51%, O 47%"}, {"frequency_cm-1": 253, "symmetry": "E", "area_percent_of_strongest": 3, "kinetic_energy_and_motion": "O 55%, Sc 41%"}, {"frequency_cm-1": 261, "symmetry": "A1", "area_percent_of_strongest": 1, "kinetic_energy_and_motion": "O 77%, W 15%"}, {"frequency_cm-1": 277, "symmetry": "E", "area_percent_of_strongest": 2, "kinetic_energy_and_motion": "O 71%, Sc 19%"}, {"frequency_cm-1": 284, "symmetry": "E", "area_percent_of_strongest": 8, "kinetic_energy_and_motion": "O 54%, Sc 29%, W 17%"}, {"frequency_cm-1": 301, "symmetry": "E", "area_percent_of_strongest": 5, "kinetic_energy_and_motion": "O 59%, Sc 33%"}, {"frequency_cm-1": 304, "symmetry": "A1", "area_percent_of_strongest": 2, "kinetic_energy_and_motion": "O 60%, Sc 37%"}, {"frequency_cm-1": 309, "symmetry": "E", "area_percent_of_strongest": 15, "kinetic_energy_and_motion": "Sc 48%, O 38%"}, {"frequency_cm-1": 319, "symmetry": "E", "area_percent_of_strongest": 5, "kinetic_energy_and_motion": "O 47%, Sc 41%"}, {"frequency_cm-1": 338, "symmetry": "E", "area_percent_of_strongest": 2, "kinetic_energy_and_motion": "O 85%"}, {"frequency_cm-1": 348, "symmetry": "A1", "area_percent_of_strongest": "<1", "kinetic_energy_and_motion": "O 54%, Sc 46%"}, {"frequency_cm-1": 391, "symmetry": "E", "area_percent_of_strongest": 10, "kinetic_energy_and_motion": "O 93%"}, {"frequency_cm-1": 401, "symmetry": "A1", "area_percent_of_strongest": 4, "kinetic_energy_and_motion": "O 93%"}, {"frequency_cm-1": 411, "symmetry": "A1", "area_percent_of_strongest": "<1", "kinetic_energy_and_motion": "O 80%, Sc 19%"}, {"frequency_cm-1": 431, "symmetry": "E", "area_percent_of_strongest": 4, "kinetic_energy_and_motion": "O 90%"}, {"frequency_cm-1": 436, "symmetry": "E", "area_percent_of_strongest": 6, "kinetic_energy_and_motion": "O 89%"}, {"frequency_cm-1": 448, "symmetry": "E", "area_percent_of_strongest": 42, "kinetic_energy_and_motion": "O 98%"}, {"frequency_cm-1": 503, "symmetry": "E", "area_percent_of_strongest": 10, "kinetic_energy_and_motion": "O 90%"}, {"frequency_cm-1": 503, "symmetry": "A1", "area_percent_of_strongest": 49, "kinetic_energy_and_motion": "O 98%"}, {"frequency_cm-1": 540, "symmetry": "A1", "area_percent_of_strongest": 1, "kinetic_energy_and_motion": "O 93%; stretches W–O"}, {"frequency_cm-1": 542, "symmetry": "E", "area_percent_of_strongest": 22, "kinetic_energy_and_motion": "O 93%"}, {"frequency_cm-1": 574, "symmetry": "E", "area_percent_of_strongest": 16, "kinetic_energy_and_motion": "O 97%; stretches W–O"}, {"frequency_cm-1": 599, "symmetry": "A1", "area_percent_of_strongest": "<1", "kinetic_energy_and_motion": "O 96%"}, {"frequency_cm-1": 602, "symmetry": "E", "area_percent_of_strongest": 32, "kinetic_energy_and_motion": "O 99%; stretches W–O"}, {"frequency_cm-1": 615, "symmetry": "E", "area_percent_of_strongest": 30, "kinetic_energy_and_motion": "O 99%; stretches W–O"}, {"frequency_cm-1": 640, "symmetry": "E", "area_percent_of_strongest": 26, "kinetic_energy_and_motion": "O 98%; stretches W–O"}, {"frequency_cm-1": 702, "symmetry": "E", "area_percent_of_strongest": 2, "kinetic_energy_and_motion": "O 92%; stretches W–O"}, {"frequency_cm-1": 717, "symmetry": "E", "area_percent_of_strongest": "<1", "kinetic_energy_and_motion": "O 90%; stretches W–O"}, {"frequency_cm-1": 822, "symmetry": "A1", "area_percent_of_strongest": 100, "kinetic_energy_and_motion": "O 100%; stretches W–O"}, {"frequency_cm-1": 850, "symmetry": "A1", "area_percent_of_strongest": 8, "kinetic_energy_and_motion": "O 97%; stretches W–O"}], "optical_modes_by_where_symmetry_allows_them": {"Raman": "12A1", "infrared": "14A2", "Raman and infrared": "26E"}, "mean_electronic_permittivity": 4.89}, "ground_state": {"method": "r²SCAN", "program": "dft", "energy_above_hull_meV_per_atom": 0, "magnetic_order": "none"}, "notes_on_the_results": {"notes": ["In the vibration at 822 cm⁻¹, with the largest move of an atom taken as 0.1 Å, the first-order changes of length include +0.06 to +0.10 Å for W–O (1.91 to 1.92 Å long) and −0.08 to 0.00 Å for Sc–O (2.06 to 2.17 Å long, and changing most at 2.09).", "For the three strongest lines, the sites with at least 15% of the kinetic energy are: O2 (43%), O3 (42%) and O1 (15%) in the A1 line at 822 cm⁻¹; O1 (51%), O3 (29%) and O2 (18%) in the A1 line at 503 cm⁻¹; O2 (46%) and O3 (43%) in the E line at 448 cm⁻¹. An element's sites are numbered in the structure's order."]}, "run_times": {"this_property": ["r²SCAN DFPT Γ-point phonons, permittivity and Born charges with their ground state (27 atoms, 36 k-points, further k-points of its own for the field's response): 2.0 min on 16 vCPUs (AMD EPYC).", "r²SCAN DFPT Raman tensors and χ⁽²⁾ with their ground state (27 atoms, 16 k-points, further k-points of its own for the field's response): 69 s on 16 vCPUs (AMD EPYC).", "Together these used 50 vCPU-minutes."]}}